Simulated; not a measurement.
{"formula": "VS3", "space_group": "P2_1/m", "property": "magnetic ground state among collinear orders", "method": {"name": "r²SCAN+rVV10", "program": "dft", "known_error": "On metals of V to Ni other than oxides and halides in our tests, it told rightly whether a magnet has a net moment or is an antiferromagnet in 82 of 96, made strong magnets' net moments 14% too large on average, and gave moments to 13 of 22 that have no magnetic order. Its competing phases and elements may have used one too. Put on one zero, their energies agreed within 0.13 meV per atom in nine of ten, but about one magnetic run in fifty ended in another state."}, "notes": ["The moments are spins alone, and a site's is that within a sphere whose radius is about 0.4 of its atom's shortest bond.", "A label such as V1 counts that element's sites, in the structure's order.", "The polarisation is averaged over about 0.1 eV.", "Moments that are too large can reverse the polarisation's sign, as they do in iron.", "In our tests, without rVV10, r²SCAN made most magnetic metals' net moments too large, a few by over half. A weak moment can be several times too large, and even a large one may not be real.", "Without a U, r²SCAN+rVV10 can turn an insulating sulfide or selenide with moments into a metal, as r²SCAN did GaV₄S₈ in our tests, though most such metals had no gap in HSE06 either."], "caution": "Some of these results are doubtful; see the notes after them.", "values": {"magnetic_order": "ferrimagnetic", "kind_of_order_is_decided_in_this_method": false, "net_moment_μB_per_formula_unit": 0.11, "magnetisation_T": 0.019, "site_moments_μB": {"V1": [0.52, -0.52], "V3": [0.66, 0.0], "S8": [-0.01, -0.03]}, "spin_polarisation_at_fermi_level_percent": 6, "list_of_orders": [{"order": "spins opposed in all of the V1–V1 pairs at 3.20 Å, all of the V3–V3 pairs at 3.20 Å, half at 3.87 Å, half of the V1–V3 pairs at 6.18 Å and all at 6.75 Å", "energy_meV_per_magnetic_atom": -9.7}, {"order": "spins opposed in all of the V1–V1 pairs at 3.20 Å, all of the V3–V3 pairs at 3.20 Å, half at 3.87 Å, half of the V1–V3 pairs at 6.18 Å and none at 6.75 Å", "energy_meV_per_magnetic_atom": -9.1}, {"order": "parallel spins (0.2 μB on only half of the V)", "energy_meV_per_magnetic_atom": -3.0}, {"order": "no moments", "energy_meV_per_magnetic_atom": 0}]}, "structure": {"cell": {"a": 9.308, "b": 3.217, "c": 14.478, "beta": 108.67}, "sites": [["V", "2e", 0.1438, 0.25, 0.1162], ["V", "2e", 0.1802, 0.25, 0.7912], ["V", "2e", 0.8003, 0.25, 0.4621], ["S", "2e", 0.0211, 0.25, 0.2455], ["S", "2e", 0.056, 0.25, 0.5909], ["S", "2e", 0.0552, 0.25, 0.9342], ["S", "2e", 0.2559, 0.25, 0.4303], ["S", "2e", 0.4014, 0.25, 0.5701], ["S", "2e", 0.6775, 0.25, 0.0978], ["S", "2e", 0.6753, 0.25, 0.9053], ["S", "2e", 0.6916, 0.25, 0.2796], ["S", "2e", 0.7028, 0.25, 0.7705]], "relaxed_in": "r²SCAN+rVV10", "starting_structure": "a guess, made by putting other elements into another crystal's structure, and relaxing or resizing it with learned potentials"}, "ground_state": {"method": "r²SCAN+rVV10", "program": "dft", "energy_above_hull_meV_per_atom": 88}, "notes_on_the_results": {"notes": ["Another order lies about as low in the rougher runs, and the net moment is small, so the kind of order isn't decided.", "By their coarse meshes of k-points, the list's energies can be several meV off.", "Another structure of this formula, one built by analogy with a form of NbS₃, in space group P2_1/m too but with its atoms arranged differently, lies 64 meV per atom below the crystal.", "Spins are opposed in all of the V1–V1 pairs at 3.22 Å and in none of the V3–V3 pairs at 3.87 Å. DFT often gives a metal weak moments that the real one lacks, so this one's may not be real.", "This is the lowest state found from 11 collinear starts. The list's distances and energies, per magnetic atom, are from rougher runs with fewer k-points, on the structure relaxed from parallel spins. The order that ends lowest has all of V1–V1 at 3.20 Å, none of V3–V3 at 3.87 Å, half of V1–V3 at 6.18 Å and all at 6.75 Å opposed. With the two compared states relaxed and with the full k-points, this state lies 9.3 meV per magnetic atom below the state without moments. The list leaves out further states, from −2.9 up. The atoms that count as magnetic here are half of the V.", "In its magnetic order, a distortion shifts atoms by up to 0.01 Å, which is averaged out in the structure that is given."]}}